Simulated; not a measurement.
{"film": "amorphous InGaZnO₄ of low density (4.75 g/cm³)", "defect": "an oxygen vacancy", "series": "Oxygen vacancies in amorphous InGaZnO₄ of low density (4.75 g/cm³), from site to site", "method": "Plane-wave PAW DFT in our DFT code, at the one k-point (¼, ¼, ¼) and at the film's own fixed lattice. r²SCAN found the structures, with the middle of a smooth cutoff at 330 eV in the searches and then at 540 eV. HSE06, DD-PBE0 and HISS are single points at those structures, at 510 eV. DD-PBE0 has 1/ε∞ = 0.337 of exact exchange, by the film's calculated ε∞, and HISS is a double range-separated hybrid. An even number of electrons was relaxed without spin, and then tested for a lower magnetic state in r²SCAN, but in the hybrids only at saddles with a narrow gap. \"HSE06, relaxed\" is no single point, but has each structure converged again in HSE06. At each charge DFT relaxed starting structures about the site, and for a full shell that stayed there a learned potential proposed more. The lowest form at the site was taken, which needn't be the lowest in the cell. Where hops were searched, it then settled, step by step, into any lower minimum that it reaches with its electrons kept, either over less than 0.2 eV or, if that minimum is no hop away, by a way no higher than its lowest hop. Values are for the settled form unless they say otherwise. A vacancy lies at that O site of the perfect film which is left over when all O are matched to those by the least movement, so it can move while trapped electrons stay on some of the same metals. An ionised one often settles at another site, and its main level then includes that move. Annealing, which wasn't done, would let an ionised one find lower sites and the glass close up further about it, and so raise its levels. A hop moves an O or H by over 1.5 Å to another site, or changes what an H is bonded to. It keeps any trapped electrons at every minimum and saddle on its way, and in r²SCAN has a barrier back of at least 0.15 eV. Its barrier is r²SCAN's highest saddle over the start, with no zero-point energy or correction for images. Where it has several, those within 0.1 eV of that one were tested too, and some lower ones, as where its prefactor is large. Its rate adds the waiting time over any of them that lengthens the wait by a quarter or more in some method. An untested one may still be the slowest. A rate is along that one way, and counts no time in any minimum but the start. A hop's end may fall further. A single hop may be undone, so these aren't the activation energies of diffusion. Climbing-image nudged elastic bands (NEBs) ran towards the likeliest neighbouring minima. A saddle was sought at each hump, and any that converged was relaxed down both sides, until saddles, or NEBs with no hump, joined the two ends, or a few rounds had run. The lowest hops found are given, with each sort of end in turn. Rates are from harmonic transition-state theory with quantum modes and no thermal expansion, times Skodje and Truhlar's tunnelling factor for a parabolic barrier. A prefactor is one saddle's rate divided by exp(−barrier/kT), so it includes the zero-point energy, which the barrier leaves out. Every method's rate has r²SCAN's prefactor, in which any other mode within 15 cm⁻¹ of zero counts as 15. The modes are the whole cell's, at the lower cutoff. Structures and charges are r²SCAN's. In, Ga and Zn count as bonded to O within 2.65, 2.35 and 2.5 Å, and to H within 2.45, 2.2 and 2.25. A bond to O is broken or made if it passes that by 0.15 Å on both sides. Coordinates are in Å from the O, the vacant site, the H or the middle of two H.", "film's_making": "The film is modelled by 8 cubic, periodic and stoichiometric cells of 168 atoms, with no surface and no hydrogen of their own. A learned potential cooled each from a melt, at 10 K/ps from 1,900 to 700 K, in a swollen box that it then released, which left it less dense, with wider voids. r²SCAN relaxed the cells to zero pressure, though a cube keeps a shear stress of about 1 GPa, and aged them: it put a vacancy (neutral, and +2) or a proton at each O, or a hydride beside each metal atom, relaxed, undid that and relaxed again, and kept any form that was over 0.04 eV lower with no O–O or metal–metal bond. A wider search can still find lower ones. A sputtered or ALD film isn't made so, and its structure may differ.", "known_errors": "At 34 sites r²SCAN's search was repeated with twice the effort and another seed. Of their 50 lowest barriers, 37 stayed within 0.05 eV. The rest moved by a median of 24%, and three several-fold, mostly as the defect began in another form. At the full cutoff and with opposite finite differences, 12 hops' r²SCAN prefactors moved by 0.08 of a decade (root mean square; 20%), but the harmonic approximation itself wasn't tested. Converged again in cells eight times as large, in r²SCAN at the lower cutoff, 61 barriers moved by 0.10 eV (root mean square; 12% of their mean), and most where the defect rearranges the film widely. Nine more had saddles whose filled level lay over r²SCAN's conduction edge or within 0.3 eV of it, and at least four of those ionised. Even with their electrons kept at the defect, the nine fell by 25% on average (17% in HSE06 at those structures), and two by over 75%. At the same structures, 31 r²SCAN barriers differed in VASP by 0.05 eV (root mean square; 6%). Against the RPA at the same structures, 36 barriers of defects with H were on average 12% lower in r²SCAN, and 7 to 8% in HSE06 and DD-PBE0, while HISS's scattered by 12%. For 24 of bare vacancies, the root mean square difference was 5% in HSE06 and DD-PBE0, 10% in r²SCAN and 14% in HISS. ", "lab_check": "We found no measured barrier or rate that is known to be this defect's, so these values are unchecked. Models of films' anneals and transistors' drift that were built on like calculations have missed their tests against measurements.", "cell": {"atoms": "In24 Ga24 Zn24 O96", "side_Å": 13.98, "film's_density_g/cm³": 4.75}, "site": "cell 8, site 152 (In2Zn), an O that was chosen at random, apart from its cell's others", "charges": [{"charge": "+2", "start": {"vacant_O_site_in_the_perfect_film": {"its_metals_(and_how_many_O_each_has)": "Zn at 1.87 Å (3 O), In at 2.08 Å (4 O), In at 2.24 Å (6 O)", "Bader_charge_e": -1.26, "electron's_potential_energy_over_the_mean_at_O_eV": 0.08}}, "search": "10 relaxations at neighbouring places, 20 NEBs and 28 saddles", "hops": [{"hop": "the vacancy moves", "saddles_on_the_way": 2, "film's_change": {"furthest_move": "O by 2.60 Å", "move_over_0.5_Å": "4 O, 1 Ga and 3 Zn", "bonds_broken": "2 In–O, 1 Ga–O and 3 Zn–O", "bonds_made": "1 In–O, 1 Ga–O and 2 Zn–O"}, "saddle": {"its_unstable_mode_moves_most": "O", "moving_O's_metals": "Ga at 1.79 Å (4 O), In at 1.96 Å (4 O)", "atoms_within_3.5_Å_of_the_moving_O_xyz": "O 0.00 0.00 0.00; Ga -1.53 0.38 -0.86; In 1.28 0.54 1.38; O -0.92 0.97 -2.49; In 1.17 1.16 -2.60; O -2.52 1.94 -0.44; O -3.05 -0.61 -1.08; O 2.42 -0.69 -2.17", "imaginary_wavenumber_cm⁻¹": 92}, "end": {"metals_about_the_emptied_site": "InGaZn2"}, "end_over_the_start_eV": {"r²SCAN": -1.36, "HSE06": -1.5, "DD-PBE0": -1.55, "HISS": -1.65}, "barrier_eV": {"r²SCAN": 0.37, "HSE06": 0.25, "DD-PBE0": 0.2, "HISS": 0.16}, "barrier's_range_across_methods": {"eV": 0.22, "percent_of_their_mean": 88}, "repeats": [{"method": "r²SCAN in VASP 6.6.1, with its usual PAW potentials (In_d, Ga_d, Zn, O and H), at 600 eV and at the same k-point and structures. Where a filled level lies within 0.5 eV of the conduction edge, the lower of a singlet and a triplet is taken. A charged cell's PBEsol start warns of BRMIX, as it begins from neutral atoms.", "barrier_eV": 0.45}], "zero-point_change_eV": 0.04, "other_saddles_that_slow_it": [{"over_r²SCAN's_highest_eV": {"r²SCAN": -0.04, "HSE06": 0.04, "DD-PBE0": 0.1, "HISS": 0.13}, "imaginary_wavenumber_cm⁻¹": 95, "zero-point_change_eV": 0.0, "prefactor_THz": {"100 °C": 4.0, "250 °C": 4.2, "400 °C": 4.3}}], "rates": {"100 °C": {"prefactor_THz": 1.1, "log10_of_the_rate_per_second": {"r²SCAN": 7.0, "HSE06": 8.3, "DD-PBE0": 8.5, "HISS": 8.8}, "range_in_decades": 1.8}, "250 °C": {"prefactor_THz": 1.4, "log10_of_the_rate_per_second": {"r²SCAN": 8.5, "HSE06": 9.4, "DD-PBE0": 9.6, "HISS": 9.8}, "range_in_decades": 1.3}, "400 °C": {"prefactor_THz": 1.6, "log10_of_the_rate_per_second": {"r²SCAN": 9.3, "HSE06": 10.1, "DD-PBE0": 10.2, "HISS": 10.4}, "range_in_decades": 1.1}}, "notes": ["Its rates count the other saddle given too, while the barrier and the prefactor beside them are those of r²SCAN's highest alone. A height over it is from single points at both saddles, as the search left them, with spin tested only at a narrow gap."]}, {"hop": "the vacancy moves", "saddles_on_the_way": 2, "film's_change": {"furthest_move": "O by 2.15 Å", "move_over_0.5_Å": "3 O, 1 In, 1 Ga and 1 Zn", "bonds_broken": "2 In–O and 2 Ga–O", "bonds_made": "1 In–O and 2 Ga–O"}, "saddle": {"its_unstable_mode_moves_most": "O", "moving_O's_metals": "Zn at 1.78 Å (3 O), In at 2.03 Å (5 O)", "atoms_within_3.5_Å_of_the_moving_O_xyz": "O 0.00 0.00 0.00; Zn 0.45 -0.23 1.71; In -0.43 1.84 -0.75; Ga -2.53 -0.70 -0.03; O -2.38 0.67 -1.16; O -1.78 -2.21 0.68; O -0.10 1.64 -2.89; O 0.99 3.26 -0.05; O -0.91 -0.96 3.16", "imaginary_wavenumber_cm⁻¹": 134}, "end": {"metals_about_the_emptied_site": "InGaZn2"}, "end_over_the_start_eV": {"r²SCAN": -0.65, "HSE06": -0.72, "DD-PBE0": -0.67, "HISS": -0.63}, "barrier_eV": {"r²SCAN": 0.45, "HSE06": 0.42, "DD-PBE0": 0.47, "HISS": 0.53}, "barrier's_range_across_methods": {"eV": 0.11, "percent_of_their_mean": 24}, "zero-point_change_eV": 0.0, "rates": {"100 °C": {"prefactor_THz": 0.51, "log10_of_the_rate_per_second": {"r²SCAN": 5.6, "HSE06": 6.1, "DD-PBE0": 5.4, "HISS": 4.6}, "range_in_decades": 1.5}, "250 °C": {"prefactor_THz": 0.49, "log10_of_the_rate_per_second": {"r²SCAN": 7.3, "HSE06": 7.7, "DD-PBE0": 7.2, "HISS": 6.6}, "range_in_decades": 1.1}, "400 °C": {"prefactor_THz": 0.48, "log10_of_the_rate_per_second": {"r²SCAN": 8.3, "HSE06": 8.6, "DD-PBE0": 8.2, "HISS": 7.8}, "range_in_decades": 0.8}}}, {"hop": "the vacancy moves", "saddles_on_the_way": 1, "film's_change": {"furthest_move": "O by 2.11 Å", "move_over_0.5_Å": "3 O, 2 Zn and 2 In", "bonds_broken": "1 In–O and 1 Zn–O", "bonds_made": "1 In–O and 2 Zn–O"}, "saddle": {"its_unstable_mode_moves_most": "O", "moving_O's_metals": "Ga at 1.86 Å (5 O), In at 2.03 Å (5 O)", "atoms_within_3.5_Å_of_the_moving_O_xyz": "O 0.00 0.00 0.00; Ga 0.14 -1.33 -1.29; In -1.26 0.81 1.37; O 2.12 -1.24 -0.96; O -1.79 -1.48 -1.76; In 2.73 -0.65 0.84; Zn 0.05 1.26 -2.68; O 0.13 2.23 2.14; O 0.54 -0.58 -3.00; O -3.13 -0.43 0.91; O -0.10 -3.29 -1.20", "imaginary_wavenumber_cm⁻¹": 112}, "end": {"metals_about_the_emptied_site": "In2GaZn"}, "end_over_the_start_eV": {"r²SCAN": 0.18, "HSE06": 0.18, "DD-PBE0": 0.21, "HISS": 0.26}, "barrier_eV": {"r²SCAN": 0.57, "HSE06": 0.57, "DD-PBE0": 0.57, "HISS": 0.56}, "barrier's_range_across_methods": {"eV": 0.01, "percent_of_their_mean": 1}, "zero-point_change_eV": 0.01, "rates": {"100 °C": {"prefactor_THz": 1.5, "log10_of_the_rate_per_second": {"r²SCAN": 4.5, "HSE06": 4.5, "DD-PBE0": 4.5, "HISS": 4.6}, "range_in_decades": 0.1}, "250 °C": {"prefactor_THz": 1.6, "log10_of_the_rate_per_second": {"r²SCAN": 6.8, "HSE06": 6.7, "DD-PBE0": 6.7, "HISS": 6.8}, "range_in_decades": 0.1}, "400 °C": {"prefactor_THz": 1.7, "log10_of_the_rate_per_second": {"r²SCAN": 8.0, "HSE06": 8.0, "DD-PBE0": 8.0, "HISS": 8.0}, "range_in_decades": 0.0}}, "notes": ["At the end, relaxing in HSE06 led to another structure, with a move of 0.9 Å, so that has no value."]}], "notes": ["At the start, relaxing in HSE06 led to another structure, with a move of 0.6 Å, so that has no value."]}, {"charge": "0", "start": {"vacant_O_site_in_the_perfect_film": {"its_metals_(and_how_many_O_each_has)": "Zn at 1.87 Å (3 O), In at 2.08 Å (4 O), In at 2.24 Å (6 O)", "Bader_charge_e": -1.26, "electron's_potential_energy_over_the_mean_at_O_eV": 0.08}, "trapped_electrons": {"of_the_highest_filled_level": "In with 3 O has 14% (and gains 0.66 e), Zn with 2 O has 13% (and gains 0.47 e)", "closest_of_those_metals": "In–Zn at 2.64 Å, against 3.35 in the perfect film"}}, "search": "11 relaxations at neighbouring places, 14 NEBs and 19 saddles", "ionising": "It can give electrons to the conduction band. In r²SCAN the lowest such way found has its top 1.59 eV over the start. That is only an upper bound, and has no rate, since the band lies well over its true edge at this k-point.", "hops": [{"hop": "the vacancy moves", "saddles_on_the_way": 3, "film's_change": {"furthest_move": "O by 2.27 Å", "move_over_0.5_Å": "2 O, 1 In, 1 Zn and 1 Ga", "bonds_broken": "1 In–O and 1 Zn–O", "bonds_made": "1 Zn–O"}, "saddle": {"its_unstable_mode_moves_most": "O", "moving_O's_metals": "Ga at 1.74 Å (4 O), In at 2.07 Å (3 O)", "atoms_within_3.5_Å_of_the_moving_O_xyz": "O 0.00 0.00 0.00; Ga -0.81 0.50 -1.46; In 1.37 0.17 1.54; O -1.85 2.12 -1.23; O 0.10 1.19 -2.89; Zn -0.63 0.16 3.07; O -2.31 -0.39 -2.14; In -2.15 2.27 0.89; O 1.93 2.21 1.75", "imaginary_wavenumber_cm⁻¹": 96}, "end": {"trapped_electrons": {"of_the_highest_filled_level": "In with 4 O has 29% (and gains 0.80 e), In with 5 O has 11% (and gains 0.26 e)", "closest_of_those_metals": "In–In at 3.09 Å, against 3.98 in the perfect film"}, "metals_about_the_emptied_site": "In2Ga"}, "end_over_the_start_eV": {"r²SCAN": 0.22, "HSE06": 0.25, "DD-PBE0": 0.23, "HISS": 0.23, "HSE06, relaxed": 0.24}, "barrier_eV": {"r²SCAN": 0.5, "HSE06": 0.46, "DD-PBE0": 0.38, "HISS": 0.34, "HSE06, relaxed": 0.46}, "barrier's_range_across_methods": {"eV": 0.16, "percent_of_their_mean": 37}, "repeats": [{"method": "r²SCAN in VASP 6.6.1, with its usual PAW potentials (In_d, Ga_d, Zn, O and H), at 600 eV and at the same k-point and structures. Where a filled level lies within 0.5 eV of the conduction edge, the lower of a singlet and a triplet is taken. A charged cell's PBEsol start warns of BRMIX, as it begins from neutral atoms.", "barrier_eV": 0.58}], "zero-point_change_eV": 0.04, "other_saddles_that_slow_it": [{"over_r²SCAN's_highest_eV": {"r²SCAN": -0.03, "HSE06": 0.07, "DD-PBE0": 0.12, "HISS": 0.16}, "imaginary_wavenumber_cm⁻¹": 60, "zero-point_change_eV": 0.02, "prefactor_THz": {"100 °C": 1.4, "250 °C": 1.6, "400 °C": 1.8}}, {"over_r²SCAN's_highest_eV": {"r²SCAN": -0.24, "HSE06": -0.17, "DD-PBE0": -0.15, "HISS": -0.11}, "imaginary_wavenumber_cm⁻¹": 40, "zero-point_change_eV": 0.03, "prefactor_THz": {"100 °C": 0.95, "250 °C": 1.1, "400 °C": 1.2}}], "rates": {"100 °C": {"prefactor_THz": 1.4, "log10_of_the_rate_per_second": {"r²SCAN": 5.2, "HSE06": 5.0, "DD-PBE0": 5.4, "HISS": 5.4, "HSE06, relaxed": 4.9}, "range_in_decades": 0.5}, "250 °C": {"prefactor_THz": 1.8, "log10_of_the_rate_per_second": {"r²SCAN": 7.2, "HSE06": 7.1, "DD-PBE0": 7.4, "HISS": 7.4, "HSE06, relaxed": 7.0}, "range_in_decades": 0.4}, "400 °C": {"prefactor_THz": 1.9, "log10_of_the_rate_per_second": {"r²SCAN": 8.3, "HSE06": 8.2, "DD-PBE0": 8.5, "HISS": 8.4, "HSE06, relaxed": 8.1}, "range_in_decades": 0.3}}, "notes": ["Its rates count the other saddles given too, while the barrier and the prefactor beside them are those of r²SCAN's highest alone. A height over it is from single points at both saddles, as the search left them, with spin tested only at a narrow gap. Relaxed HSE06 takes HSE06's."]}], "notes": ["Its first way out only rearranged the O about it, while its electrons stayed on the same two metals. The search went on past such minima, and counted them as its own site."]}], "note_on_the_runs": "A run of rough relaxations has up to four, with the time of all and the steps of the longest.", "run_times": ["rough r²SCAN relaxations of a search, in our DFT code, 6 runs (167 atoms): 375 to 734 s each on 8 vCPUs (AMD EPYC).", "rough r²SCAN bands, with their saddles and descents, in our DFT code, 29 runs (167 atoms): 295 to 2,828 s each on 8 vCPUs (AMD EPYC).", "r²SCAN saddle search and single point, in our DFT code, 5 runs (167 atoms): 348 to 575 s each on 8 vCPUs (AMD EPYC).", "single points in HSE06, DD-PBE0, HISS, with the search for lower states, in our DFT code, 7 runs (167 atoms): 41 to 59 s each on one H200.", "HSE06 saddle search and single point, in our DFT code, 4 runs (167 atoms): 35 to 40 s each on one H200.", "r²SCAN relaxation and single point, in our DFT code, 4 runs (167 atoms): 193 to 361 s each on 8 vCPUs (AMD EPYC, Intel Xeon).", "HSE06 relaxation and single point, in our DFT code, 3 runs (167 atoms): 25 to 30 s each on one H200.", "the whole cell's rough r²SCAN force constants, by finite differences, in our DFT code, 6 runs (167 atoms): 176 to 208 s each on one H200.", "rough r²SCAN bands, with their saddles and descents, in our DFT code, 5 runs (167 atoms): 27 to 67 s each on one H100.", "single points in HSE06, DD-PBE0, HISS, with the search for lower states, in our DFT code (167 atoms): 60 s on one H100.", "HSE06 relaxation and single point, in our DFT code (167 atoms): 33 s on one H100.", "the whole cell's rough r²SCAN force constants, by finite differences, in our DFT code, 3 runs (167 atoms): 220 to 268 s each on one H100.", "single points in r²SCAN, HSE06, DD-PBE0, HISS, with the search for lower states, in our DFT code, 8 runs (167 atoms): 47 to 124 s each on one H100."]}